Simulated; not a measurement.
{"material": "Cmc2₁ ZrGeTe₄(010) on P-42₁m AgYTe₂(100)", "family": "junctions of semiconductors and insulators", "design": {"substrate": "AgYTe2", "film": "ZrGeTe4", "fit": 1}, "method": "One abrupt interface between two stoichiometric slabs in vacuum, at 0 K, with the film strained to the substrate. Indices are on the axes of each space group's standard setting. Each crystal was relaxed beforehand in r²SCAN+rVV10 in VASP. The learned potential PET-MAD ranked its faces and endings, and with D3 chose the arrangement, and but for magnetic metals and some other magnets set the film's thinning and inner displacements and each slab's far face, which DFT holds as they are. r²SCAN+rVV10 in our DFT code (PAW, 480 eV, dipole correction) relaxed up to 6 Å on each side of the interface, and the same atoms of each slab alone, for up to three pairs of endings. The values are those of the pair with the highest work of separation less the cost of its two cuts, which is the potential's less what the bare slabs gain in DFT. Band edges are those of the unstrained bulk crystals in HSE06, plus any spin–orbit shift from r²SCAN in VASP, lined up by the atoms' potentials in each slab's middle, and followed to the interface along any field there.", "check_against_measurements": {"summary": "The valence offsets were compared with published measurements on 103 pairs, whatever face was measured, and the conduction offsets on 40, many of them derived from measured gaps. They were 0.91 and 0.93 eV off (root mean square). Half of the valence offsets were within 0.38 eV, but 19 missed by over 1 eV, and the worst by 3.9 eV. Sorted afterwards, those with a face that is said to be made neutral by a partly filled plane, or with a warning of a field, did no better than predicting no change, and those with a gap of over 6 eV were about 1.2 eV off. The work and the dipole are unchecked. About a fifth of the library was added after this comparison: most of its magnets, ordered alloys and semimetals, every crystal of over 24 atoms, and those with Pr, Nd or a noble gas.", "properties": {"valence offset": {"bar": "missed, with a mean error in a change of 0.92 eV, against a bar of 0.35 and 1.76 for predicting no change", "least_change_taken_as_resolved": "0.95 eV"}, "conduction offset": {"bar": "missed, with a mean error in a change of 0.70 eV, against a bar of 0.35 and 1.42 for predicting no change", "least_change_taken_as_resolved": "0.95 eV"}}}, "known_limit": "Our DFT code often warns that a k-mesh, which is shifted off Γ, lacks the crystal's symmetry. For 107 bulk crystals with that warning, the HSE06 gaps were within 0.1 eV of VASP's. Its effect on the slabs is untested.", "warnings": ["Spin–orbit coupling may close or invert ZrGeTe₄'s gap, which these edges don't allow for, so they may be out by a few tenths of an eV.", "Nothing tests how far the two crystals would react in time, or whether this interface could be grown. Other faces, endings or oxygen contents can give very different values."], "substrate": {"formula": "AgYTe2", "space_group": "P-42_1m", "lattice_lengths_A": [7.124, 7.124, 4.634], "face": "(100)", "cells_in_the_ending": 1, "outer_planes_before_relaxing": "Te, AgY at 1.4 Å, Te at 2.9 Å", "on_the_relaxed_bare_face": "each element's outermost atom lies at a depth of 0.0 Å for Te, 1.6 Å for Y and 2.1 Å for Ag", "hse06_gap_eV": 1.44, "r2scan_rvv10_gap_without_spin_orbit_coupling_eV": 1.08, "spin_orbit_coupling_included": true, "bare_ionisation_energy_eV": 5.85, "bare_electron_affinity_eV": 4.41}, "film": {"formula": "ZrGeTe4", "space_group": "Cmc2_1", "lattice_lengths_A": [3.995, 16.255, 11.091], "face": "(010)", "cells_in_the_ending": 1, "outer_planes_before_relaxing": "Te, Te at 1.3 Å, Te at 1.7 Å, Zr at 2.2 Å", "on_the_relaxed_bare_face": "each element's outermost atom lies at a depth of 0.0 Å for Te, 2.2 Å for Zr and 3.4 Å for Ge", "note": "The lattice lengths are the unstrained crystal's, and the bare levels the strained film's.", "hse06_gap_eV": 0.64, "r2scan_rvv10_gap_without_spin_orbit_coupling_eV": 0.45, "spin_orbit_coupling_included": true, "bare_ionisation_energy_eV": 4.74, "bare_electron_affinity_eV": 4.1}, "fit": "3 cells of ZrGeTe₄(010) on 4 of AgYTe₂(100), with [100] along [01-2], in 132.0 Å² and 220 atoms; the film is strained by +4.3% and −4.8% in the plane and +0.8% along its normal", "values": {"valence_offset_eV": 1.09, "conduction_offset_eV": 0.29, "work_of_separation_J_per_m2": 0.13, "shortest_distance_across_A": 3.59, "interface_dipole_eV": -0.01, "alignment": "staggered (type II), with the lower conduction edge in AgYTe₂ and the higher valence edge in ZrGeTe₄"}, "standard_errors": {}, "definitions": {"valence_offset_eV": "The film's valence edge less the substrate's.", "conduction_offset_eV": "The film's conduction edge less the substrate's.", "work_of_separation_J_per_m2": "The energy to part the interface into two relaxed slabs, with the film still strained.", "shortest_distance_across_A": "The shortest distance between an atom of the substrate and one of the film.", "interface_dipole_eV": "How far joining raises the film's levels against the substrate's, from where a common vacuum level puts them."}, "search": ["the learned potential PET-MAD, with D3's dispersion, relaxed 32 placings, and has a work of separation of 0.13 J/m² for this one", "AgYTe₂ ends, before relaxing and in one cell of its face, in Te, AgY at 1.4 Å, Te at 2.9 Å", "ZrGeTe₄ ends, before relaxing and in one cell of its face, in Te, Te at 1.3 Å, Te at 1.7 Å, Zr at 2.2 Å"], "other_endings": [], "bonding": "shortest distance across 3.59 Å (Te–Te, the film's atom first); contacts within 1.17 times their covalent radii and 0.7 Å of both atoms' shortest: none", "structure": {"cell_A": [[9.267, 7.124, 0.0], [-9.267, 7.124, 0.0], [0.0, 0.0, 64.8]], "symbols": "Te Ag Y Te Te Ag Y Te Te Ag Y Te Te Ag Y Te Te Ag Y Te Te Ag Y Te Te Ag Y Te Te Ag Y Te Te Ag Y Te Te Ag Y Te Te Ag Y Te Te Ag Y Te Te Ag Y Te Te Ag Y Te Te Ag Y Te Te Ag Y Te Te Ag Y Te Te Ag Y Te Te Ag Y Te Te Ag Y Te Te Ag Y Te Te Ag Y Te Te Ag Y Te Te Ag Y Te Te Ag Y Te Te Ag Y Te Te Ag Y Te Te Ag Y Te Te Te Te Zr Te Ge Ge Te Zr Te Te Te Te Te Te Zr Te Ge Ge Te Zr Te Te Te Te Te Te Zr Te Ge Ge Te Zr Te Te Te Te Te Te Zr Te Ge Ge Te Zr Te Te Te Te Te Te Zr Te Ge Ge Te Zr Te Te Te Te Te Te Zr Te Ge Ge Te Zr Te Te Te Te Te Te Zr Te Ge Ge Te Zr Te Te Te Te Te Te Zr Te Ge Ge Te Zr Te Te Te Te Te Te Zr Te Ge Ge Te Zr Te Te Te", "substrate_atoms": 112, "positions_from_the_learned_potential_A": [[-1.11, 9.46, 6.82], [-5.47, 7.78, 8.94], [-3.44, 10.5, 8.41], [-1.12, 12.23, 9.75], [-3.34, 8.65, 10.71], [4.59, 3.66, 12.07], [-0.97, 7.07, 12.07], [5.96, 5.68, 13.5], [-1.32, 9.24, 14.18], [-4.63, 7.12, 15.62], [-3.7, 10.69, 15.62], [-1.32, 12.13, 17.06], [-3.31, 8.57, 17.74], [-4.63, 10.69, 19.18], [-0.94, 7.12, 19.18], [5.96, 5.68, 20.62], [-1.32, 9.24, 21.3], [-4.63, 7.12, 22.74], [-3.7, 10.69, 22.74], [-1.32, 12.13, 24.18], [-3.31, 8.57, 24.86], [-4.66, 10.59, 26.31], [-0.97, 7.16, 26.28], [5.92, 5.6, 27.65], [-1.15, 9.13, 28.62], [-5.49, 6.47, 29.46], [-3.53, 10.83, 29.92], [-1.16, 12.0, 31.36], [-5.75, 9.46, 6.82], [-0.83, 0.66, 8.94], [1.19, 3.38, 8.41], [3.51, 5.1, 9.75], [1.3, 1.52, 10.71], [-0.04, 3.66, 12.07], [-5.61, 7.07, 12.07], [1.32, 5.68, 13.5], [-5.96, 9.24, 14.18], [0.0, 0.0, 15.62], [0.94, 3.56, 15.62], [3.31, 5.0, 17.06], [1.32, 1.44, 17.74], [0.0, 3.56, 19.18], [-5.57, 7.12, 19.18], [1.32, 5.68, 20.62], [-5.96, 9.24, 21.3], [0.0, 0.0, 22.74], [0.94, 3.56, 22.74], [3.31, 5.0, 24.18], [1.32, 1.44, 24.86], [-0.01, 3.49, 26.28], [-5.6, 7.17, 26.27], [1.3, 5.62, 27.67], [-5.82, 9.13, 28.61], [-0.63, 13.73, 29.38], [1.17, 3.77, 29.98], [3.5, 4.76, 31.59], [3.52, 9.46, 6.82], [-0.83, 7.78, 8.94], [1.19, 10.5, 8.41], [-5.76, 5.1, 9.75], [1.3, 8.65, 10.71], [-0.04, 10.79, 12.07], [3.66, 7.07, 12.07], [1.32, 12.81, 13.5], [3.31, 9.24, 14.18], [0.0, 7.12, 15.62], [0.94, 10.69, 15.62], [-5.96, 5.0, 17.06], [1.32, 8.57, 17.74], [-0.0, 10.69, 19.18], [3.7, 7.12, 19.18], [1.32, 12.81, 20.62], [3.31, 9.24, 21.3], [0.0, 7.12, 22.74], [0.94, 10.69, 22.74], [-5.96, 5.0, 24.18], [1.32, 8.57, 24.86], [-0.06, 10.57, 26.31], [3.66, 7.16, 26.29], [1.33, 12.71, 27.58], [3.52, 9.13, 28.62], [-0.87, 6.45, 29.45], [1.17, 10.86, 29.87], [-5.75, 4.71, 31.53], [-1.11, 2.34, 6.82], [3.8, 7.78, 8.94], [-3.44, 3.38, 8.41], [-1.12, 5.1, 9.75], [5.93, 8.65, 10.71], [-4.68, 3.66, 12.07], [8.29, 7.07, 12.07], [-3.31, 5.68, 13.5], [-1.32, 2.12, 14.18], [4.63, 7.12, 15.62], [-3.7, 3.56, 15.62], [-1.32, 5.0, 17.06], [5.96, 8.57, 17.74], [4.63, 10.69, 19.18], [8.33, 7.12, 19.18], [-3.31, 5.68, 20.62], [-1.32, 2.12, 21.3], [4.63, 7.12, 22.74], [-3.7, 3.56, 22.74], [-1.32, 5.0, 24.18], [5.96, 8.57, 24.86], [4.61, 10.59, 26.31], [8.29, 7.17, 26.26], [-3.34, 5.61, 27.66], [-1.12, 2.08, 28.57], [3.79, 6.44, 29.46], [-3.42, 3.73, 29.93], [-1.14, 4.79, 31.59], [5.37, 8.51, 57.98], [0.82, 8.13, 56.77], [5.34, 5.1, 56.38], [0.5, 5.29, 55.83], [-2.09, 9.31, 54.76], [7.1, 5.98, 54.6], [-0.65, 7.15, 53.95], [5.64, 8.12, 53.77], [-1.03, 11.21, 52.71], [0.66, 8.67, 52.18], [5.5, 4.61, 51.8], [-2.41, 9.73, 50.5], [3.77, 7.37, 49.89], [-0.69, 6.97, 48.58], [3.76, 3.93, 48.21], [2.06, 6.47, 47.68], [-3.65, 8.14, 46.58], [5.53, 4.8, 46.42], [-2.2, 5.98, 45.77], [4.08, 6.96, 45.62], [-2.58, 10.03, 44.51], [-0.88, 7.48, 43.98], [7.05, 5.79, 43.6], [-0.87, 10.92, 42.3], [5.32, 8.55, 41.69], [0.86, 8.16, 40.39], [5.3, 5.11, 40.01], [0.52, 5.28, 39.51], [-2.09, 9.31, 38.44], [7.07, 5.98, 38.24], [-0.64, 7.17, 37.6], [5.64, 8.13, 37.44], [-1.03, 11.22, 36.4], [0.72, 8.67, 35.84], [5.48, 4.56, 35.4], [-2.33, 9.68, 34.23], [-0.81, 3.76, 57.98], [3.91, 10.5, 56.77], [8.43, 7.48, 56.38], [3.59, 7.66, 55.83], [1.0, 11.68, 54.76], [0.92, 1.23, 54.6], [2.44, 9.53, 53.95], [-0.54, 3.37, 53.77], [-7.21, 6.46, 52.71], [3.75, 11.04, 52.18], [8.59, 6.98, 51.8], [0.68, 12.11, 50.5], [-2.4, 2.62, 49.89], [2.4, 9.35, 48.58], [6.85, 6.3, 48.21], [5.15, 8.84, 47.68], [-0.56, 10.51, 46.58], [8.62, 7.18, 46.42], [0.89, 8.35, 45.77], [-2.1, 2.21, 45.62], [0.51, 12.4, 44.51], [2.21, 9.85, 43.98], [0.87, 1.04, 43.6], [-7.04, 6.17, 42.3], [-0.86, 3.8, 41.69], [3.95, 10.54, 40.39], [8.39, 7.49, 40.01], [3.61, 7.66, 39.51], [1.01, 11.69, 38.47], [0.89, 1.24, 38.24], [2.47, 9.57, 37.62], [-0.55, 3.39, 37.45], [-7.2, 6.5, 36.4], [3.8, 11.05, 35.83], [8.57, 6.92, 35.41], [0.82, 12.03, 34.35], [2.28, 6.14, 57.98], [-2.27, 5.75, 56.77], [2.25, 2.73, 56.38], [-2.59, 2.91, 55.83], [-5.18, 6.93, 54.76], [4.01, 3.61, 54.6], [-3.74, 4.78, 53.95], [2.55, 5.75, 53.77], [-4.12, 8.84, 52.71], [-2.43, 6.29, 52.18], [2.41, 2.23, 51.8], [-5.5, 7.36, 50.5], [0.68, 4.99, 49.89], [-3.78, 4.6, 48.58], [0.67, 1.55, 48.21], [-1.03, 4.09, 47.68], [-6.74, 5.76, 46.58], [2.44, 2.43, 46.42], [3.98, 10.73, 45.77], [0.99, 4.58, 45.62], [-5.67, 7.65, 44.51], [-3.97, 5.1, 43.98], [3.96, 3.42, 43.6], [-3.96, 8.54, 42.3], [2.23, 6.18, 41.69], [-2.23, 5.79, 40.39], [2.21, 2.74, 40.01], [-2.57, 2.91, 39.51], [-5.16, 6.96, 38.45], [3.99, 3.6, 38.24], [-3.71, 4.83, 37.61], [2.55, 5.76, 37.44], [-4.12, 8.86, 36.36], [-2.38, 6.3, 35.8], [2.38, 2.23, 35.46], [-5.49, 7.36, 34.2]], "relaxed_positions_A": [[-1.11, 9.46, 6.82], [-5.47, 7.78, 8.94], [-3.44, 10.5, 8.41], [-1.12, 12.23, 9.75], [-3.34, 8.65, 10.71], [4.59, 3.66, 12.07], [-0.97, 7.07, 12.07], [5.96, 5.68, 13.5], [-1.32, 9.24, 14.18], [-4.63, 7.12, 15.62], [-3.7, 10.69, 15.62], [-1.32, 12.13, 17.06], [-3.31, 8.57, 17.74], [-4.63, 10.69, 19.18], [-0.94, 7.12, 19.18], [5.96, 5.68, 20.62], [-1.32, 9.24, 21.3], [-4.63, 7.12, 22.74], [-3.7, 10.69, 22.74], [-1.32, 12.13, 24.18], [-3.31, 8.57, 24.86], [-4.69, 10.57, 26.34], [-0.96, 7.16, 26.29], [5.9, 5.58, 27.64], [-1.18, 9.11, 28.64], [-5.49, 6.44, 29.47], [-3.53, 10.84, 29.95], [-1.18, 12.06, 31.38], [-5.75, 9.46, 6.82], [-0.83, 0.66, 8.94], [1.19, 3.38, 8.41], [3.51, 5.1, 9.75], [1.3, 1.52, 10.71], [-0.04, 3.66, 12.07], [-5.61, 7.07, 12.07], [1.32, 5.68, 13.5], [-5.96, 9.24, 14.18], [0.0, 0.0, 15.62], [0.94, 3.56, 15.62], [3.31, 5.0, 17.06], [1.32, 1.44, 17.74], [0.0, 3.56, 19.18], [-5.57, 7.12, 19.18], [1.32, 5.68, 20.62], [-5.96, 9.24, 21.3], [0.0, 0.0, 22.74], [0.94, 3.56, 22.74], [3.31, 5.0, 24.18], [1.32, 1.44, 24.86], [-0.03, 3.48, 26.29], [-5.59, 7.18, 26.28], [1.29, 5.6, 27.67], [-5.83, 9.11, 28.64], [-0.59, 13.74, 29.38], [1.17, 3.77, 30.0], [3.5, 4.79, 31.62], [3.52, 9.46, 6.82], [-0.83, 7.78, 8.94], [1.19, 10.5, 8.41], [-5.76, 5.1, 9.75], [1.3, 8.65, 10.71], [-0.04, 10.79, 12.07], [3.66, 7.07, 12.07], [1.32, 12.81, 13.5], [3.31, 9.24, 14.18], [0.0, 7.12, 15.62], [0.94, 10.69, 15.62], [-5.96, 5.0, 17.06], [1.32, 8.57, 17.74], [0.0, 10.69, 19.18], [3.7, 7.12, 19.18], [1.32, 12.81, 20.62], [3.31, 9.24, 21.3], [0.0, 7.12, 22.74], [0.94, 10.69, 22.74], [-5.96, 5.0, 24.18], [1.32, 8.57, 24.86], [-0.09, 10.55, 26.33], [3.67, 7.17, 26.3], [1.33, 12.68, 27.57], [3.49, 9.12, 28.63], [-0.87, 6.43, 29.47], [1.13, 10.87, 29.9], [-5.77, 4.71, 31.54], [-1.11, 2.34, 6.82], [3.8, 7.78, 8.94], [-3.44, 3.38, 8.41], [-1.12, 5.1, 9.75], [5.93, 8.65, 10.71], [-4.68, 3.66, 12.07], [8.29, 7.07, 12.07], [-3.31, 5.68, 13.5], [-1.32, 2.12, 14.18], [4.63, 7.12, 15.62], [-3.7, 3.56, 15.62], [-1.32, 5.0, 17.06], [5.96, 8.57, 17.74], [4.63, 10.69, 19.18], [8.33, 7.12, 19.18], [-3.31, 5.68, 20.62], [-1.32, 2.12, 21.3], [4.63, 7.12, 22.74], [-3.7, 3.56, 22.74], [-1.32, 5.0, 24.18], [5.96, 8.57, 24.86], [4.58, 10.58, 26.33], [8.29, 7.17, 26.28], [-3.34, 5.59, 27.65], [-1.14, 2.07, 28.58], [3.79, 6.44, 29.48], [-3.44, 3.73, 29.95], [-1.15, 4.8, 31.62], [5.38, 8.52, 58.01], [0.83, 8.13, 56.8], [5.35, 5.11, 56.41], [0.51, 5.29, 55.86], [-2.08, 9.31, 54.79], [7.11, 5.99, 54.63], [-0.64, 7.16, 53.98], [5.65, 8.13, 53.8], [-1.02, 11.22, 52.74], [0.67, 8.67, 52.21], [5.51, 4.61, 51.83], [-2.4, 9.74, 50.53], [3.78, 7.37, 49.92], [-0.68, 6.98, 48.61], [3.77, 3.93, 48.24], [2.07, 6.48, 47.71], [-3.64, 8.14, 46.61], [5.54, 4.81, 46.45], [-2.19, 5.98, 45.8], [4.09, 6.96, 45.65], [-2.57, 10.03, 44.54], [-0.87, 7.49, 44.01], [7.06, 5.8, 43.64], [-0.86, 10.93, 42.33], [5.33, 8.56, 41.72], [0.87, 8.17, 40.42], [5.31, 5.12, 40.04], [0.53, 5.3, 39.51], [-2.07, 9.31, 38.44], [7.08, 5.98, 38.26], [-0.62, 7.16, 37.61], [5.66, 8.15, 37.45], [-1.02, 11.22, 36.41], [0.72, 8.68, 35.83], [5.49, 4.56, 35.41], [-2.35, 9.69, 34.21], [-0.8, 3.77, 58.01], [3.92, 10.51, 56.8], [8.44, 7.48, 56.41], [3.6, 7.67, 55.86], [1.01, 11.69, 54.79], [0.93, 1.24, 54.63], [2.45, 9.53, 53.98], [-0.53, 3.38, 53.8], [-7.2, 6.47, 52.74], [3.76, 11.05, 52.21], [8.6, 6.99, 51.83], [0.69, 12.11, 50.53], [-2.39, 2.62, 49.92], [2.41, 9.35, 48.61], [6.86, 6.31, 48.24], [5.16, 8.85, 47.71], [-0.55, 10.52, 46.61], [8.63, 7.18, 46.45], [0.9, 8.36, 45.8], [-2.09, 2.21, 45.65], [0.52, 12.41, 44.54], [2.22, 9.86, 44.01], [0.88, 1.05, 43.64], [-7.03, 6.18, 42.33], [-0.85, 3.81, 41.72], [3.96, 10.54, 40.42], [8.4, 7.5, 40.04], [3.62, 7.68, 39.51], [1.03, 11.7, 38.47], [0.9, 1.23, 38.27], [2.48, 9.55, 37.62], [-0.53, 3.4, 37.45], [-7.2, 6.5, 36.41], [3.82, 11.06, 35.83], [8.56, 6.91, 35.4], [0.83, 12.02, 34.35], [2.29, 6.14, 58.01], [-2.26, 5.76, 56.8], [2.26, 2.73, 56.41], [-2.58, 2.92, 55.86], [-5.17, 6.94, 54.79], [4.02, 3.61, 54.63], [-3.73, 4.78, 53.98], [2.56, 5.75, 53.8], [-4.11, 8.84, 52.74], [-2.42, 6.3, 52.21], [2.42, 2.24, 51.83], [-5.49, 7.36, 50.53], [0.7, 5.0, 49.92], [-3.77, 4.61, 48.61], [0.68, 1.56, 48.24], [-1.02, 4.1, 47.71], [-6.73, 5.77, 46.61], [2.45, 2.43, 46.45], [3.99, 10.73, 45.8], [1.0, 4.59, 45.65], [-5.66, 7.66, 44.54], [-3.96, 5.11, 44.01], [3.97, 3.43, 43.64], [-3.94, 8.55, 42.33], [2.24, 6.19, 41.72], [-2.22, 5.79, 40.42], [2.22, 2.75, 40.04], [-2.56, 2.93, 39.51], [-5.15, 6.96, 38.45], [4.0, 3.61, 38.26], [-3.69, 4.8, 37.62], [2.57, 5.77, 37.45], [-4.13, 8.87, 36.39], [-2.39, 6.32, 35.82], [2.37, 2.24, 35.47], [-5.5, 7.4, 34.18]], "largest_force_eV_per_A": 0.06}, "run_times": ["structure search with the learned potential PET-MAD and D3 (220 atoms): 248 s on 16 vCPUs (Intel Xeon).", "r²SCAN+rVV10 potentials and edges of a bulk crystal in our DFT code, 2 runs (8 to 12 atoms): 6 to 12 s each on 16 vCPUs (AMD EPYC).", "HSE06 band edges of a bulk crystal in our DFT code, 2 runs (8 to 12 atoms): 19 to 29 s each on 16 vCPUs (AMD EPYC).", "r²SCAN+rVV10 relaxation of a slab in our DFT code, 3 runs (108 to 220 atoms): 156 to 1,862 s each on 16 vCPUs (AMD EPYC, Intel Xeon).", "r²SCAN+rVV10 single point of a slab in our DFT code, 3 runs (108 to 220 atoms): 180 to 1,222 s each on 16 vCPUs (Intel Xeon)."]}